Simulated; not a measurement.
{"property": "segregation of a dopant, solute or vacancy to a planar fault", "host": "NiAl", "host_structure": "B2", "fault": "antiphase boundary on (1 1 0), with a shift of 1/2[1 -1 1]", "guest": "Mg on a site of Ni", "series": ["Guests on sites of Ni at the antiphase boundary on (1 1 0), with a shift of 1/2[1 -1 1] in B2 NiAl"], "definition": "A segregation energy is that of the cell with the guest at a site, less that with it at the reference, 11.2 Å from the fault's middle. A negative one means that the fault binds the guest. As the clean fault relaxed, its two sides moved 0.8 Å sideways from the ideal structure's.", "method": "r²SCAN, with plane waves and PAW, in a fixed periodic cell of 144 sites, in which the faults lie 24 Å apart and the guest 8.1 Å from its images. The learned potential PET-MAD, which knows no charge, relaxed 15 starts, with the guest or its neighbours pushed off each site. r²SCAN relaxed every atom, from each ideal site, keeping each start's symmetry. The plane waves faded out smoothly about a cutoff of 480 eV, with Gaussian smearing of 0.2 eV, and energies are taken to zero width. It was relaxed on 3×3×1 k-points, and its energy is on 9×8×2. The DFT code's search for lower electronic states ran on each final structure, on the coarser mesh, and included magnetic ones. PBEsol and RPBE repeated the main sites as single points on r²SCAN's structures, at 360 and 360 eV. The structures were scaled by 0.999 for PBEsol and 1.018 for RPBE, which brings the pure host to that functional's own volume. There is no spin–orbit coupling, and no vibration or temperature. Neighbours are listed out to 3.03 Å, or to 1.22 times the nearest one's distance if that is more.", "known_errors": "These segregation energies haven't been checked against measurements. Wider or longer cells, or denser k-meshes, moved the energies of ten substitutional solutes in nonmagnetic elemental metals by 0.005 eV (5%) on average, and at most by 0.02. Larger cells weren't tried in compounds. A search with three times the starts and no symmetry changed one of 13 cases drawn at random, none of them an interstitial, by over 0.01 eV. That was Ni in TiN, by 0.06, which can leave its site in several directions. A metal's expansion is an estimate, corrected by the finer mesh's stress and a guessed stiffness, and can differ by 0.05 Å from its relaxed structure's.", "segregation_energy_on_the_site_nearest_the_fault's_middle_eV": {"r2SCAN": -0.427, "PBEsol": -0.429, "RPBE": -0.391}, "agreement": "The methods agree on the sign. They span 0.038, or 9% of their mean size.", "sites": [{"height_ang": -1.04, "segregation_energy_eV": {"r2SCAN": -0.427, "PBEsol": -0.429, "RPBE": -0.391}, "r2SCAN": {"without_the_guest": {"neighbours_ang": "2 Al at 2.468, 2 Al at 2.477, 2 Al at 2.484, 1 Al at 2.497, 2 Ni at 2.673, 4 Ni at 2.864", "bader_charge_e": -1.8}, "neighbours_ang": "2 Ni at 2.551, 2 Al at 2.583, 1 Al at 2.622, 2 Al at 2.685, 2 Al at 2.691, 2 Ni at 2.818, 1 Ni at 2.862, 1 Ni at 2.996", "move_off_the_site_ang": 0.18, "segregation_on_the_coarser_mesh_eV": -0.427}}, {"height_ang": -3.07, "segregation_energy_eV": {"r2SCAN": 0.144, "PBEsol": 0.14, "RPBE": 0.126}, "r2SCAN": {"without_the_guest": {"neighbours_ang": "2 Al at 2.449, 6 Al at 2.480, 1 Ni at 2.835, 4 Ni at 2.864, 1 Ni at 2.874", "bader_charge_e": -2.0}, "neighbours_ang": "3 Al at 2.595, 5 Al at 2.601, 1 Ni at 2.797, 1 Ni at 2.824, 3 Ni at 2.836, 1 Ni at 2.856", "move_off_the_site_ang": 0.03, "bader_charge_e": 1.56, "segregation_on_the_coarser_mesh_eV": 0.129}}, {"height_ang": -5.08, "segregation_energy_eV": {"r2SCAN": -0.051}, "r2SCAN": {"without_the_guest": {"neighbours_ang": "2 Al at 2.476, 6 Al at 2.484, 1 Ni at 2.835, 2 Ni at 2.864, 3 Ni at 2.874", "bader_charge_e": -1.92}, "neighbours_ang": "4 Al at 2.606, 4 Al at 2.618, 1 Ni at 2.815, 2 Ni at 2.828, 2 Ni at 2.833, 1 Ni at 2.841", "move_off_the_site_ang": 0.0, "bader_charge_e": 1.56, "segregation_on_the_coarser_mesh_eV": -0.056}}, {"height_ang": -9.14, "segregation_energy_eV": {"r2SCAN": 0.009}, "r2SCAN": {"without_the_guest": {"neighbours_ang": "8 Al at 2.481, 1 Ni at 2.856, 5 Ni at 2.864", "bader_charge_e": -1.93}, "neighbours_ang": "4 Al at 2.606, 4 Al at 2.618, 1 Ni at 2.821, 5 Ni at 2.828", "move_off_the_site_ang": 0.0, "bader_charge_e": 1.56, "segregation_on_the_coarser_mesh_eV": 0.01}}, {"height_ang": -11.16, "role": "the reference", "stands_at_eV": 0.0, "r2SCAN": {"without_the_guest": {"neighbours_ang": "8 Al at 2.480, 6 Ni at 2.864", "bader_charge_e": -1.94}, "neighbours_ang": "4 Al at 2.605, 4 Al at 2.616, 6 Ni at 2.829", "move_off_the_site_ang": 0.0, "bader_charge_e": 1.56}}], "relaxation_volume_at_the_reference_from_the_cell's_pressure_r2SCAN_ang3": 9.2, "clean_fault_r2SCAN": {"energy_mJ_per_m2": 550, "expansion_along_the_normal_ang": 0.09, "volume_for_each_site_ang3": 11.79}, "perfect_crystal_r2SCAN": {"space_group": "Pm-3m (221)", "unstrained_cell_to_which_the_indices_refer": {"a_ang": 2.864, "b_ang": 2.864, "c_ang": 2.864, "alpha": 90.0, "beta": 90.0, "gamma": 90.0}, "bulk_modulus_at_fixed_shape_and_sites_GPa": 176}, "structures_r2SCAN": {"about": "The atoms are those nearest the guest, in Å from it, with z along the fault's normal.", "cell_ang": [[0.0, 8.1, 0.0], [-8.592, 0.0, 0.0], [-1.432, -2.842, 24.389]], "at_a_height_of_-1.04_ang": ["Mg 0.000 0.000 0.000", "Ni 1.446 -0.642 2.001", "Ni -1.445 -0.642 2.003", "Al 1.544 -2.062 -0.189", "Al -1.543 -2.062 -0.189", "Al 0.002 1.479 2.165", "Al 1.485 2.230 -0.178", "Al -1.485 2.230 -0.179", "Al 1.483 0.096 -2.243", "Al -1.484 0.097 -2.243", "Ni -2.811 0.097 -0.156", "Ni 2.813 0.098 -0.156", "Ni -0.001 -1.913 -2.129", "Ni 0.000 2.101 -2.135", "Al 0.001 -2.641 2.015", "Al -2.838 1.377 2.022", "Al 2.841 1.376 2.022", "Ni 0.000 -3.939 -0.152", "Al 0.002 -0.636 4.004", "Ni -2.885 -1.928 -2.194", "Ni 2.887 -1.927 -2.195", "Ni 2.876 2.120 -2.171", "Ni -2.876 2.120 -2.171", "Ni -0.001 0.123 -4.197", "Ni -1.440 3.453 1.985", "Ni 1.442 3.454 1.984", "Al -2.891 -2.673 2.040", "Al 2.894 -2.673 2.039", "Ni 1.462 1.385 4.057", "Ni -1.459 1.384 4.058"], "at_the_reference": ["Mg 0.000 0.000 0.000", "Al 1.507 -2.125 0.000", "Al 1.507 2.126 0.001", "Al -1.507 2.125 0.001", "Al -1.507 -2.125 0.001", "Al 1.503 0.000 2.140", "Al 1.505 0.001 -2.140", "Al -1.504 0.000 2.140", "Al -1.505 0.001 -2.140", "Ni 2.827 0.000 0.003", "Ni -2.828 0.001 0.003", "Ni 0.000 1.998 -2.002", "Ni 0.000 1.996 2.004", "Ni 0.000 -2.000 2.003", "Ni 0.000 -1.998 -2.004", "Ni 0.000 -4.049 0.004", "Ni 2.878 2.027 2.044", "Ni -2.878 -2.029 -2.044", "Ni -2.880 2.026 2.044", "Ni 2.879 2.029 -2.044", "Ni 2.880 -2.029 -2.044", "Ni -2.880 2.030 -2.044", "Ni 2.879 -2.031 2.044", "Ni -2.879 -2.031 2.045", "Ni -0.001 0.004 4.079", "Ni 0.000 0.003 -4.084"]}, "run_times": ["r²SCAN relaxation of the perfect crystal, in the DFT code (2 atoms): 16 s on 8 vCPUs (AMD EPYC).", "a search of a boundary's structures on the learned potential PET-MAD (24 atoms): 40 s on 16 vCPUs (AMD EPYC).", "r²SCAN relaxation of a fault, with single points of it and of the perfect crystal, in the DFT code (24 atoms): 543 s on 16 vCPUs (AMD EPYC).", "a search of a guest's sites and forms on the learned potential PET-MAD (144 atoms): 32 s on 16 vCPUs (Intel Xeon).", "r²SCAN runs of the wide cell without a guest, in the DFT code, 2 runs (144 atoms): 353 to 497 s each on 16 vCPUs (AMD EPYC).", "r²SCAN relaxation and single point of a guest at one site, in the DFT code, 5 runs (144 atoms): 815 to 1,086 s each on 32 vCPUs (AMD EPYC, Intel Xeon).", "PBEsol search for the perfect crystal's volume, in the DFT code (2 atoms): 5 s on 8 vCPUs (AMD EPYC).", "PBEsol single points on r²SCAN's structures, in the DFT code, 3 runs (144 atoms): 620 to 757 s each on 16 vCPUs (AMD EPYC).", "RPBE search for the perfect crystal's volume, in the DFT code (2 atoms): 7 s on 8 vCPUs (AMD EPYC).", "RPBE single points on r²SCAN's structures, in the DFT code, 3 runs (144 atoms): 656 to 805 s each on 16 vCPUs (AMD EPYC)."]}